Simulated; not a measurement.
{"formula": "Hf4AgSi4", "space_group": "C2/m", "property": "orbital make-up of the electronic states", "method": {"name": "r²SCAN, with Löwdin's projections of the states", "program": "our DFT code", "known_error": "In our tests on 61 crystals, our DFT code and VASP agreed within 0.05 eV on a centre and 1 point on a share nine times in ten, but another choice of orbitals often changes a share by 10 to 60% of itself, and typically moves a centre by 0.1 eV, or by 0.3 for an early metal's d and 0.7 for a metal's p."}, "notes": ["Our DFT code projects the states on free atoms' orbitals, made orthogonal by Löwdin's method, and our own script averages over energy, so counts and shares are approximate.", "A shell's centre is the mean energy of the middle 80% of its filled states, over all its element's atoms, and its marks are the means around their 10% and 90% points. Its count includes its share of the bonds, so a formally empty shell has one too.", "Energies are from the Fermi level, and states are counted down to −12 eV, or −17 for Hf 5d and Si 3p. A shell may have gaps between its marks, so its centre is a mean and needn't be a level. Weight in a distant band can pull a mark far out, and the centre too.", "Densities of states are of both spins, and are converged to about 5%, except beside narrow peaks and in dips. Those at the Fermi level are averaged over about 0.1 eV, so beside a steep edge they take in its tail.", "The rest of the states lies in shells that aren't named, such as most elements' outer s, or in no orbital, as between the atoms. Most metals' empty p shells aren't projected on, so their neighbours' counts and shares take in part of that weight.", "These states are calculated without spin–orbit coupling, which would split Hf 5d."], "structure": {"cell": {"a": 9.741, "b": 3.823, "c": 8.809, "beta": 110.93}, "sites": [["Hf", "4i", 0.1061, 0, 0.3837], ["Hf", "4i", 0.2467, 0, 0.8369], ["Ag", "2a", 0, 0, 0], ["Si", "4i", 0.3822, 0, 0.3889], ["Si", "4i", 0.4565, 0, 0.16]], "relaxed_in": "r²SCAN", "starting_structure": "a guess, made by putting other elements into another crystal's structure, and relaxing or resizing it with learned potentials"}, "values": {"filled_shells": {"Hf 5d": {"electrons_per_atom": 3.3, "centre_eV": -2.48, "lower_mark_eV": -7.1, "upper_mark_eV": -0.5}, "Ag 4d": {"electrons_per_atom": 9.6, "centre_eV": -6.12, "lower_mark_eV": -7.2, "upper_mark_eV": -4.3}, "Si 3p": {"electrons_per_atom": 3.0, "centre_eV": -3.99, "lower_mark_eV": -7.9, "upper_mark_eV": -1.6}}, "states_at_the_fermi_level_per_eV_per_atom": 0.33, "mean_states_per_eV_per_atom_in_ranges_from_the_fermi_level": {"−1.5 to 0 eV": 0.49, "−0.3 to 0 eV": 0.4, "0 to 0.3 eV": 0.29, "0 to 1.5 eV": 0.33}, "shares_at_the_fermi_level_percent": {"Hf 5d": 76, "Si 3p": 13, "Ag 4d": 3, "the rest": 8}, "states_at_the_fermi_level_per_eV_per_atom_of_its_element": {"Hf 5d": 0.56, "Ag 4d": 0.083, "Si 3p": 0.093}}, "ground_state": {"method": "r²SCAN", "program": "our DFT code", "energy_above_hull_meV_per_atom": 73, "magnetic_order": "none"}, "notes_on_the_results": {"notes": ["Within 1.5 eV of the Fermi level the density of states, per eV and atom and averaged over about 0.1 eV, is highest (0.71) at the lower end of that range. Within 1.5 eV of the Fermi level it is lowest (0.13) at +0.45 eV."]}, "run_times": {"this_property": ["Our DFT code, r²SCAN single point with density of states (9 atoms, 10×10×10 k-mesh, 19×19×19 k-mesh for the density of states): 1.7 min on 16 vCPUs (AMD EPYC)."]}}